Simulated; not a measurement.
{"film": "amorphous In–Ga oxide (In:Ga = 3:1)", "defect": "an added O₂ molecule", "series": "O₂ molecules in amorphous In–Ga oxide (In:Ga = 3:1), from site to site", "method": "Plane-wave PAW DFT in our DFT code, at the one k-point (¼, ¼, ¼) and at the film's own fixed lattice. r²SCAN found the structures, with the middle of a smooth cutoff at 330 eV in the searches and then at 540 eV. HSE06, DD-PBE0 and HISS are single points at those structures, at 510 eV. DD-PBE0 has 1/ε∞ = 0.255 of exact exchange, by the film's calculated ε∞, and HISS is a double range-separated hybrid. An even number of electrons was relaxed without spin, and then tested for a lower magnetic state in r²SCAN, but not in the hybrids. \"HSE06, relaxed\" is no single point, but has each structure converged again in HSE06. At each charge DFT relaxed starting structures about the site. Where a first round of those gave a form of the wanted sort, with an even number of electrons, a learned potential proposed more. The lowest form of that sort was taken, which needn't be the lowest in the cell. Where hops were searched, it then settled, step by step, into any lower minimum that it reaches with its charge kept, either over less than 0.2 eV or, if that minimum is no hop away, by a way no higher than its lowest hop. The film wasn't annealed about it. The two added O stay bonded: as a molecule at 0, a superoxide at −1 and a peroxide at −2. Unlike other even forms, the molecule was relaxed with spin, as a triplet, and has to keep at least 1.4 of its spin of 2 on its own atoms. Two separate added O may lie lower, and so may the charge −4, as two oxide ions. The first starts lay within about 3.5 Å of the chosen O, and were followed wherever they relaxed to. No dispersion correction was added, which would lower a molecule's energy in the film. Its turning and rattling are treated as harmonic vibrations, which is crude in a wide void. A hop moves the defect by over 1.5 Å, or changes which anions are bonded to each other. It keeps its charge all the way, and in r²SCAN has a barrier back of at least 0.15 eV. Ways on which the charge leaves for a band weren't aimed at, and don't count. A hop may only cross the void that it's in, and leaving that can take several times as much, so the lowest doesn't show how mobile it is. It starts beside its cell's widest void, so the barriers to leaving that are probably higher than those between narrower places. Only the triplet's moves to other voids were aimed at, and at most sites only to those in which the molecule has at least 1.6 of its spin. That shuts out narrow voids, and any where it shares its spin with the film's O. A way counts if it keeps 1.4 at every minimum, though it may have less at a saddle. Splitting, or bonding to the film's O as a singlet, may be easier. A hop's barrier is r²SCAN's highest saddle over the start, with no zero-point energy or correction for images. Where it has several, those within 0.1 eV of that one were tested too, and some lower ones, as where its prefactor is large. Its rate adds the waiting time over any of them that lengthens the wait by a quarter or more in some method. An untested one may still be the slowest. A rate is along that one way, and counts no time in any minimum but the start. A hop's end may fall further. A single hop may be undone, so these aren't the activation energies of diffusion. Climbing-image nudged elastic bands (NEBs) ran towards the likeliest neighbouring minima. A saddle was sought at each hump, and any that converged was relaxed down both sides, until saddles, or NEBs with no hump, joined the two ends, or a few rounds had run. The lowest hops found are given, with each sort of end in turn. Rates are from harmonic transition-state theory with quantum modes and no thermal expansion, times Skodje and Truhlar's tunnelling factor for a parabolic barrier. A prefactor is one saddle's rate divided by exp(−barrier/kT), so it includes the zero-point energy, which the barrier leaves out. Every method's rate has r²SCAN's prefactor, in which any other mode within 15 cm⁻¹ of zero counts as 15. The modes are the whole cell's, at the lower cutoff. Structures and charges are r²SCAN's. A way that was still unjoined after a few rounds of NEBs was dropped, unless those put it under every joined hop, in which case more were run. In, Ga and Zn count as bonded to O, F or N within 2.65, 2.35 and 2.5 Å, and to Cl within 0.35 more. Two anions are bonded within 2.1 Å, or 2.3 with Cl. A metal's count of O leaves out an added O₂. Its bond to O is broken or made if it passes that length by 0.15 Å on both sides.", "film's_making": "The film is modelled by 8 cubic, periodic and stoichiometric cells of 180 atoms, with no surface and no hydrogen of their own. A learned potential cooled each from a melt, at 10 K/ps from 1,900 to 700 K, at no pressure. r²SCAN relaxed the cells to zero pressure, though a cube keeps a shear stress of about 1 GPa, and aged them: it put a vacancy (neutral, and +2) or a proton at each O, or a hydride beside each metal atom, relaxed, undid that and relaxed again, and kept any form that was over 0.04 eV lower with no O–O or metal–metal bond. A wider search can still find lower ones. A sputtered or ALD film isn't made so, and its structure may differ.", "known_errors": "At 14 sites of seven such defects in two compositions, r²SCAN's search was repeated with about twice the starts and paths. Two, of F and Cl in an O's place, found lower starts and hadn't ended. Of the others' 14 lowest barriers, eight stayed within 0.05 eV, and six fell, by 3 to 23%, so a lower hop is often missed. Converged again in cells four times as large, in r²SCAN at the lower cutoff, 13 barriers moved by 0.06 eV (root mean square; 4% of their mean), and one of them by about 20%. Another, which moves 26 atoms, didn't converge there. At the same structures, 94 r²SCAN barriers, none of them O₂'s, differed in VASP by 0.05 eV (root mean square; 4% of their mean), and the oxide ion's by 9%. Against the RPA at the same structures, 131 barriers of F, Cl, N₂ and the oxide ion differed by 8% in r²SCAN, 4% in HSE06, 5% in DD-PBE0 and 14% in HISS (root mean squares, over their mean of 1.3 eV). These defects' prefactors weren't tested, and nor was the harmonic approximation.", "lab_check": "We know of no measured barrier or rate that is surely this defect's, so these values are unchecked.", "cell": {"atoms": "In54 Ga18 O108", "side_Å": 13.27, "film's_density_g/cm³": 6.51}, "site": "cell 1, site 112, an O that was chosen beside its cell's widest void", "charges": [{"charge": "0", "start": {"it_is": "a triplet O₂ molecule", "bonds": ["O–O at 1.218 Å"], "its_anions": [{"atom": "O", "its_metals_(and_how_many_O_each_has)": "none", "Bader_charge_e": -0.03, "spin": 0.93}, {"atom": "O", "its_metals_(and_how_many_O_each_has)": "none", "Bader_charge_e": -0.17, "spin": 0.79}]}, "other_charges'_lowest_forms,_with_electrons_at_the_conduction_edge": {"−1": {"away_Å": 1.0, "over_this_start,_with_that_move_but_no_barrier_eV": {"r²SCAN": -0.15, "HSE06": -0.39, "DD-PBE0": -0.72, "HISS": -0.91}}, "−2": {"away_Å": 5.6, "over_this_start,_with_that_move_but_no_barrier_eV": {"r²SCAN": -0.17, "HSE06": -0.67, "DD-PBE0": -1.32, "HISS": -1.74}}}, "search": "12 relaxations at neighbouring places, 6 NEBs and 1 saddles, some of which may be the same", "hops": [{"hop": "O₂ moves to another place", "its_move_Å": 6.23, "saddles_on_the_way": 1, "film's_change": {"furthest_move": "O by 6.54 Å", "move_over_0.5_Å": "9 O and 3 In", "bonds_broken": "5 In–O", "bonds_made": "6 In–O and 2 Ga–O"}, "saddle": {"its_unstable_mode_moves_most": "O", "bonds": ["O–O at 1.246 Å"], "its_anions": [{"atom": "O", "its_metals_(and_how_many_O_each_has)": "In at 2.52 Å (6 O), In at 2.61 Å (5 O)", "Bader_charge_e": -0.22, "spin": 0.71}, {"atom": "O", "its_metals_(and_how_many_O_each_has)": "In at 2.54 Å (6 O), In at 2.64 Å (6 O)", "Bader_charge_e": -0.11, "spin": 0.85}], "moving_O's_metals": "In at 2.52 Å (6 O), In at 2.61 Å (5 O)", "atoms_within_3.5_Å_of_the_moving_O_xyz": "O 0.00 0.00 0.00; O 0.83 0.91 0.17; O 0.90 -1.35 -1.86; In 0.29 0.70 -2.40; O -0.68 -0.89 2.34; O -0.73 1.86 1.66; In 1.80 -1.88 -0.13; O -1.82 0.89 -1.70; O 2.41 -0.41 1.34; In -2.27 0.29 1.72; In 0.83 0.64 2.70; O 0.20 2.68 -1.34; In -1.58 2.71 -0.22; O 2.43 0.99 -1.94", "imaginary_wavenumber_cm⁻¹": 120}, "end": {"it_is": "a triplet O₂ molecule", "bonds": ["O–O at 1.214 Å"], "its_anions": [{"atom": "O", "its_metals_(and_how_many_O_each_has)": "none", "Bader_charge_e": -0.04, "spin": 0.91}, {"atom": "O", "its_metals_(and_how_many_O_each_has)": "In at 2.50 Å (5 O)", "Bader_charge_e": -0.11, "spin": 0.87}]}, "end_over_the_start_eV": {"r²SCAN": 0.23, "HSE06": 0.29, "DD-PBE0": 0.3, "HISS": 0.51}, "barrier_eV": {"r²SCAN": 2.19, "HSE06": 2.49, "DD-PBE0": 2.5, "HISS": 2.84}, "barrier's_range_across_methods": {"eV": 0.65, "percent_of_their_mean": 26}, "zero-point_change_eV": -0.03, "rates": {"100 °C": {"prefactor_THz": 1.1, "log10_of_the_rate_per_second": {"r²SCAN": -17.6, "HSE06": -21.6, "DD-PBE0": -21.7, "HISS": -26.4}, "range_in_decades": 8.8}, "250 °C": {"prefactor_THz": 0.83, "log10_of_the_rate_per_second": {"r²SCAN": -9.2, "HSE06": -12.1, "DD-PBE0": -12.2, "HISS": -15.5}, "range_in_decades": 6.3}, "400 °C": {"prefactor_THz": 0.74, "log10_of_the_rate_per_second": {"r²SCAN": -4.6, "HSE06": -6.8, "DD-PBE0": -6.9, "HISS": -9.4}, "range_in_decades": 4.9}}, "notes": ["At the saddle, the program warns of unconfirmed_state in r²SCAN.", "At the end, relaxing in HSE06 led to another structure, with a move of 0.6 Å, so that has no value."]}], "notes": ["In r²SCAN, HSE06, DD-PBE0 and HISS, another charge's lowest form lies under the top of every hop that was found, so it may sooner change its charge in a film that has free electrons. Doing so in place may take more.", "At the start, relaxing in HSE06 led to another structure, with a move of 0.7 Å, so that has no value."]}], "note_on_the_runs": "A run of rough relaxations has up to four, with the time of all and the steps of the longest.", "run_times": ["rough r²SCAN relaxations of a search, in our DFT code, 3 runs (182 atoms): 1,162 to 2,800 s each on 8 vCPUs (AMD EPYC, Intel Xeon).", "rough r²SCAN bands, with their saddles and descents, in our DFT code, 6 runs (182 atoms): 678 to 13,376 s each on 8 vCPUs (AMD EPYC, Intel Xeon).", "r²SCAN saddle search and single point, in our DFT code (182 atoms): 752 s on 16 vCPUs (AMD EPYC).", "single points in HSE06, DD-PBE0, HISS, with the search for lower states, in our DFT code, 2 runs (182 atoms): 326 to 328 s each on one H100.", "HSE06 saddle search and single point, in our DFT code (182 atoms): 144 s on one H100.", "r²SCAN relaxation and single point, in our DFT code (182 atoms): 586 s on 16 vCPUs (AMD EPYC).", "HSE06 relaxation and single point, in our DFT code (182 atoms): 121 s on one H100.", "the whole cell's rough r²SCAN force constants, by finite differences, in our DFT code, 2 runs (182 atoms): 368 to 399 s each on one H100."]}